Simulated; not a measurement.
{"reaction": "MoBr4 + (CH3)3CNH2 → Mo((CH3)3CNH)Br3 + HBr", "what": "Protolysis in the gas: the (CH3)3CNH of (CH3)3CNH2 takes the place of Br on Mo, and that leaves with its H.", "about": "One reaction of two uncharged molecules in the gas. The first is a precursor for atomic layer or chemical vapour deposition, a fragment of one or the product of its earlier exchanges, and the other a co-reactant, etchant, by-product or radical that it may meet. Such reactions run where doses overlap, and are only analogues of those on a surface. The reaction was listed by rule, so the same pair may react faster in another way, and its molecules may never have been made. Each is taken as a monomer, though some, such as BH3 and many of Al's, dimerise. Formulas show which atoms are joined, and no multiple bonds.", "method": {"program": "PySCF 2.15.1, in Gaussian basis sets with density fitting. Elements beyond Kr have scalar-relativistic core potentials, and lighter ones no relativity.", "search": "The learned potential OrbMol-v2 searched each molecule's shapes, conformers and spins. It sought the path from random guesses with the bonds half made, and by drawing the free molecules together, and followed each saddle down on both sides. Isomers of one complex are taken to interconvert freely.", "structures": "The lowest few forms of each molecule and the lowest path's saddles were relaxed in ωB97X-D3(BJ), in def2-TZVP with def2-SVP on C and H. So were that path's intermediates, and the reactants' complex and the deepest one where the potential binds them by over 34 kJ/mol, in one whole spin. That functional also gave the harmonic vibrations (by finite differences), the dipoles, the Mayer bond orders and the Hirshfeld charges, whose free atoms are spherical, spin-restricted Hartree–Fock ones.", "energies": "Single points on those structures in def2-TZVPD, with no counterpoise correction. ωB97M-V is the main method, and each molecule has the spin that is lowest in it. Open shells are unrestricted, and so is a singlet saddle, pair's complex or molecule with a partly filled d shell, where ωB97X-D3(BJ) finds that lower. Those states were tested for stability only in that functional, from which the others start. The d⁰ molecules of Cr, Ru and Os were tested too, unless a doubt says otherwise, but are taken as open shells only where all four functionals prefer that by 8 kJ/mol or more, since exact exchange favours it. Other singlet molecules are restricted and untested. r²SCAN has no exact exchange, and usually puts barriers too low. Spin–orbit coupling is left out, but for the levels of free O, OH and halogen atoms, which are from separate first-order PBE0 runs in our DFT code.", "thermal_terms": "Ideal gases at 1 bar, of rigid rotors with unscaled harmonic vibrations, each in one conformer. The entropy of modes under about 100 cm⁻¹ is damped by Grimme's formula. All the methods share these terms.", "rates": "Transition-state theory from the free reactants over each saddle, with Eckart's tunnelling. That is in series with their meeting, as hard spheres 5 Å across, and with the products' parting, by detailed balance with such a meeting (or for a single product, with its falling apart at kT/h). They're forward rates, in the limit of high pressure, with any complex in a steady state. An error of 10 kJ/mol changes one eightfold at 300 °C. The shared entropies' error can be tenfold too, and isn't in the spread."}, "known_errors": ["Against measurements on small molecules, ωB97M-V missed three of our five marks. Its reaction enthalpies are off by 7 kJ/mol on average (8%) in 27 cases with no transition metal, which passed, and by 20 (24%) in 14 with one, which missed. Its 16 rates of abstraction are off threefold on average, which passed. Its 12 other rates are off twentyfold, and their changes between like cases by 106%, which missed. The worst are its only two of transition metals: Ti(NMe2)4 with NH3 is ten million times too slow, for no known reason, and Fe(CO)4 with H2, which changes spin, 20,000 times too fast. Its 20 activation energies are off by 7 kJ/mol (42%), which missed. In that order CCSD(T), which lacks that Ti case, is off by 6%, 16%, elevenfold, eightfold and 21%. Four more cases have no calculated rate. Nearly all the rates are of silanes and germanes, and none is of Mo, W, Ru, Rh or Ir, nor of an exchange between centres, a silylation, an addition to an oxo or a transfer of O.", "In 47 random cases with a rate, most of them small, a separate search from other random starts gave one over ten times higher in 1 (2%), by 300,000 times, and over ten times lower in 2.", "DFT refines only the potential's lowest saddle for a stage, unless that fails. "], "molecules": {"MoBr4": {"spin": "triplet", "other_spins_over_it_kJ_mol": {"singlet, as one determinant that mixes spins (⟨S²⟩ is 1.00 in ωB97M-V), so the pure spin's gap can be twice this": {"ωB97M-V": 33.7, "PW6B95-D3(BJ)": 31.6, "PBE0-D3(BJ)": 34.6, "r²SCAN-D4": 41.5}}, "reacting_bonds": ["Mo–Br 2.36 Å, order 1.17"], "charges_e": ["Mo +0.49"], "dipole_D": 0.0, "symmetry_number": 12}, "(CH3)3CNH2": {"spin": "singlet", "reacting_bonds": ["H–N 1.02 Å, order 0.99"], "dipole_D": 1.29, "symmetry_number": 1}, "Mo((CH3)3CNH)Br3": {"spin": "triplet", "other_spins_over_it_kJ_mol": {"singlet, as one determinant that mixes spins (⟨S²⟩ is 0.94 in ωB97M-V), so the pure spin's gap can be twice this": {"ωB97M-V": 31.4, "PW6B95-D3(BJ)": 27.6, "PBE0-D3(BJ)": 30.7, "r²SCAN-D4": 36.2}}, "reacting_bonds": ["Mo–N 1.86 Å, order 1.27"], "charges_e": ["Mo +0.54"], "dipole_D": 5.58, "symmetry_number": 1}, "HBr": {"spin": "singlet", "reacting_bonds": ["H–Br 1.42 Å, order 0.99"], "dipole_D": 0.95, "symmetry_number": 1}}, "reaction_enthalpy_at_298_K_kJ_mol": {"ωB97M-V": 8.5, "PW6B95-D3(BJ)": 19.2, "PBE0-D3(BJ)": 15.2, "r²SCAN-D4": 20.0, "range": "11.5 kJ/mol, 73% of their mean size", "signs": "agree"}, "of_which_zero_point_kJ_mol": -13.4, "reaction_entropy_at_298_K_J_mol_K": -8.7, "ωB97M-V_reaction_free_energy_at_1_bar_kJ_mol": {"100 °C": 12.0, "200 °C": 13.2, "300 °C": 14.2, "400 °C": 15.1}, "paths": [{"whole_spin": "triplet", "tries": 224, "path": "The lowest found. A lower one may exist.", "stages": [{"saddle_between": "the reactants' complex and the products' complex, by descents in DFT", "imaginary_mode_cm-1": "452i", "enthalpy_over_the_free_reactants_at_298_K_kJ_mol": {"ωB97M-V": 37.3, "PW6B95-D3(BJ)": 38.8, "PBE0-D3(BJ)": 27.5, "r²SCAN-D4": 30.4, "range": "11.3 kJ/mol, 34% of their mean size", "signs": "agree"}, "of_which_zero_point_kJ_mol": -12.7, "entropy_at_298_K_J_mol_K": -165.5, "parting": ["Mo–Br 3.35 Å, order 0.25", "H–N 1.51 Å, order 0.17"], "forming": ["Mo–N 1.97 Å, order 0.91", "H–Br 1.55 Å, order 0.74"], "charge_on_the_first_reactants_atoms_e": -0.12, "spin_on_them": 1.91, "structure_Å": "Mo 0.00 0.00 0.00; Br 2.13 0.25 1.02; Br 1.61 0.90 -2.80; Br -1.07 2.07 -0.49; Br -1.22 -0.93 1.82; C -0.35 -2.53 -3.41; H -1.15 -3.10 -3.92; H 0.55 -3.17 -3.38; H -0.12 -1.64 -4.00; C -0.80 -2.15 -1.99; C -2.00 -1.21 -2.05; H -2.85 -1.69 -2.55; H -1.76 -0.29 -2.61; H -2.35 -0.93 -1.04; C -1.13 -3.41 -1.18; H -0.25 -4.07 -1.11; H -1.95 -3.97 -1.66; H -1.44 -3.14 -0.16; N 0.31 -1.41 -1.34; H 0.95 -0.39 -2.24; H 1.11 -2.00 -1.15"}], "lowest_complexes_found": [{"what": "the reactants' complex", "enthalpy_over_the_free_reactants_at_298_K_kJ_mol": {"ωB97M-V": -102.6, "PW6B95-D3(BJ)": -95.8, "PBE0-D3(BJ)": -101.0, "r²SCAN-D4": -89.2, "range": "13.4 kJ/mol, 14% of their mean size", "signs": "agree"}, "entropy_at_298_K_J_mol_K": -168.3, "parting": ["Mo–Br 2.40 Å, order 1.09", "H–N 1.02 Å, order 0.95"], "forming": ["Mo–N 2.31 Å, order 0.40", "H–Br 2.69 Å, order 0.00"], "charge_on_the_first_reactants_atoms_e": -0.18, "spin_on_them": 1.96}]}], "rates": {"°C": [100, 200, 300, 400], "log10_rate_constant_cm3_per_molecule_and_s": {"ωB97M-V": [-20.3, -19.2, -18.4, -17.8], "PW6B95-D3(BJ)": [-20.6, -19.4, -18.5, -18.0], "PBE0-D3(BJ)": [-19.0, -18.1, -17.5, -17.1], "r²SCAN-D4": [-19.4, -18.4, -17.8, -17.3], "range": [1.6, 1.3, 1.0, 0.9]}, "ωB97M-V_log10_chance_per_collision": [-10.8, -9.7, -8.9, -8.4], "ωB97M-V_limited_at_300_°C_by": "a saddle", "ωB97M-V_tunnelling_factor_at_the_highest_saddle": [1.1, 1.1, 1.1, 1.0]}, "run_times": ["search over shapes, conformers and spins, with the learned potential OrbMol-v2, 4 runs (2 to 19 atoms): 14 to 139 s each on 4 vCPUs (AMD EPYC).", "ωB97X-D3(BJ) relaxations and vibrations, and single points in four functionals, in PySCF, 2 runs (5 to 19 atoms): 4,859 to 6,673 s each on 16 vCPUs (AMD EPYC, Intel Xeon).", "ωB97X-D3(BJ) relaxations and vibrations, and single points in four functionals, in PySCF, 2 runs (2 to 16 atoms): 10 to 340 s each on 4 vCPUs (AMD EPYC).", "search for a reaction's path, with the learned potential OrbMol-v2, 2 runs (21 atoms): 907 to 1,020 s each on 16 vCPUs (AMD EPYC).", "ωB97X-D3(BJ) saddle search and vibrations, and single points in four functionals, in PySCF (21 atoms): 10,946 s on 16 vCPUs (AMD EPYC).", "ωB97X-D3(BJ) relaxation of a complex, its vibrations, and single points in four functionals, in PySCF (21 atoms): 9,024 s on 16 vCPUs (Intel Xeon)."]}